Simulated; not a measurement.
{"series": "Adsorption of HF on anatase TiO₂(001)", "what_changes": "how the surface is ended", "about": "These values are gathered from the members' own records, and the series may have further members that aren't given here. A pair of members is compared in the methods that have both. The methods disagree on it if two put it in opposite orders, each by more than any stated margin, and it's otherwise too close to tell if one is within that margin. Signs are counted likewise. A percentage is null where the mean size is within the margin. Agreement between methods doesn't show that they're right.", "quantities": [{"quantity": "adsorption energy, in eV", "methods_and_checks": ["Plane-wave PAW DFT, with one adsorbate in a periodic slab's cell. A learned potential proposed the poses, r²SCAN+rVV10 relaxed the best, and the other functionals took its lowest structure, which they relaxed again on metals and left as it was elsewhere, so another form may be lower in them. Each value is for the lowest structure found in which the adsorbate stays whole, counted from the clean slab and the free adsorbate, and is negative for binding. A member that reacted in every start, or in effect in its lowest structure, is missing. Reactions weren't searched for and no barrier was calculated, so a member with no remark on a lower product may be only metastable too. Members can also differ in their cell, as each one's coverage shows, and unlike surfaces in their slab's thickness and in how fully they're ended."], "members": [{"member": "fluorinated anatase TiO₂(001), with 4.7 terminal F per nm²", "note": "0.8 per nm²; F bonded to the surface's Ti at 2.11 Å, hydrogen-bonded; its class is unchecked against measurements", "r²SCAN+rVV10": -0.65, "rev-vdW-DF2": -0.46, "RPBE-D3": -0.21, "HSE06-D3": -0.34, "ωB97M-V": -0.54}, {"member": "hydroxylated anatase TiO₂(001), with 4.7 terminal OH per nm²", "note": "0.8 per nm²; hydrogen-bonded; the search also met a lower product of a reaction, at -1.16 eV in r²SCAN+rVV10; its class is unchecked against measurements", "r²SCAN+rVV10": -0.69, "rev-vdW-DF2": -0.64, "RPBE-D3": -0.57, "HSE06-D3": -0.67, "ωB97M-V": -0.6}], "agreement": {"margin": 0.05, "all methods": {"on_each_member's_sign": {"agree": 2, "disagree": 0}, "on_each_pair's_order": {"agree": 0, "disagree": 0, "too_close_to_tell": 1}}, "rev-vdW-DF2 against r²SCAN+rVV10": {"on_each_member's_sign": {"agree": 2, "disagree": 0}, "on_each_pair's_order": {"agree": 0, "disagree": 0, "too_close_to_tell": 1}, "mean_difference": 0.12, "mean_absolute_difference_as_percent_of_the_mean_size": 17.9, "mean_absolute_difference_in_changes_between_members_as_percent_of_their_mean_size": null}, "RPBE-D3 against r²SCAN+rVV10": {"on_each_member's_sign": {"agree": 2, "disagree": 0}, "on_each_pair's_order": {"agree": 0, "disagree": 0, "too_close_to_tell": 1}, "mean_difference": 0.28, "mean_absolute_difference_as_percent_of_the_mean_size": 41.8, "mean_absolute_difference_in_changes_between_members_as_percent_of_their_mean_size": null}, "HSE06-D3 against r²SCAN+rVV10": {"on_each_member's_sign": {"agree": 2, "disagree": 0}, "on_each_pair's_order": {"agree": 0, "disagree": 0, "too_close_to_tell": 1}, "mean_difference": 0.165, "mean_absolute_difference_as_percent_of_the_mean_size": 24.6, "mean_absolute_difference_in_changes_between_members_as_percent_of_their_mean_size": null}, "ωB97M-V against r²SCAN+rVV10": {"on_each_member's_sign": {"agree": 2, "disagree": 0}, "on_each_pair's_order": {"agree": 0, "disagree": 0, "too_close_to_tell": 1}, "mean_difference": 0.1, "mean_absolute_difference_as_percent_of_the_mean_size": 14.9, "mean_absolute_difference_in_changes_between_members_as_percent_of_their_mean_size": null}}}]}